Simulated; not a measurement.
{"material": "TaN", "structure_type": "rock salt", "space_group": "Fm-3m (225)", "method": "Plane-wave PAW DFT, on a perfect, fully ordered crystal. r²SCAN, PBEsol and RPBE each relaxed it at 0 K within its space group, and searched its primitive cell for a lower electronic or magnetic state. Each keeps its own lattice. The main method is r²SCAN, whose lattice and moments any further method takes, with no such search. Spin–orbit coupling is left out unless it's named. The values are thermal means at 295 K over the interpolated bands' Fermi surface, of both spins. ρλ is the resistivity times the mean free path if every state has the same path, and at equal specularity and reflection a lower one usually means that walls and grain boundaries cost less. Its mean is that of the mean conductivity. The ballistic conductance is per area of the named plane. Sheets are counted in the double-zone scheme where the space group sticks bands together. These values have no lab check of their own.", "conventional_cell_by_method": {"r²SCAN": {"a_A": 4.3966}, "PBEsol": {"a_A": 4.3757}, "RPBE": {"a_A": 4.4392}}, "primitive_cell_in_r²SCAN": {"vectors_A": [[0.0, 2.1983, 2.1983], [2.1983, 0.0, 2.1983], [2.1983, 2.1983, 0.0]], "fractional_sites": [["Ta", 0.0, 0.0, 0.0], ["N", 0.5, 0.5, 0.5]]}, "doubts": ["Some of these results are doubtful; see the notes after them."], "by_method": {"r²SCAN": {"rho_lambda_1e-16_ohm_m2": 4.63, "ballistic_conductance_1e15_S_m2": {"(001)": 1.48, "(110)": 1.65, "(111)": 1.68, "mean over all planes": 1.62}, "area_of_both_spins_per_A2": 66.0, "mean_speed_1e5_m_s": 11.4, "states_per_eV_and_atom": 0.386}, "PBEsol": {"rho_lambda_1e-16_ohm_m2": 4.59, "ballistic_conductance_1e15_S_m2": {"(001)": 1.49, "(110)": 1.66, "(111)": 1.7, "mean over all planes": 1.64}, "area_of_both_spins_per_A2": 66.7, "mean_speed_1e5_m_s": 11.3, "states_per_eV_and_atom": 0.391}, "RPBE": {"rho_lambda_1e-16_ohm_m2": 4.73, "ballistic_conductance_1e15_S_m2": {"(001)": 1.45, "(110)": 1.61, "(111)": 1.65, "mean over all planes": 1.59}, "area_of_both_spins_per_A2": 64.7, "mean_speed_1e5_m_s": 10.8, "states_per_eV_and_atom": 0.414}, "r²SCAN with spin–orbit coupling": {"rho_lambda_1e-16_ohm_m2": 4.92, "ballistic_conductance_1e15_S_m2": {"(001)": 1.39, "(110)": 1.55, "(111)": 1.58, "mean over all planes": 1.53}, "area_of_both_spins_per_A2": 62.2, "mean_speed_1e5_m_s": 10.9, "states_per_eV_and_atom": 0.385}, "LAK": {"rho_lambda_1e-16_ohm_m2": 4.65, "ballistic_conductance_1e15_S_m2": {"(001)": 1.48, "(110)": 1.64, "(111)": 1.68, "mean over all planes": 1.61}, "area_of_both_spins_per_A2": 65.8, "mean_speed_1e5_m_s": 11.6, "states_per_eV_and_atom": 0.38}, "TASK": {"rho_lambda_1e-16_ohm_m2": 4.62, "ballistic_conductance_1e15_S_m2": {"(001)": 1.48, "(110)": 1.65, "(111)": 1.69, "mean over all planes": 1.62}, "area_of_both_spins_per_A2": 66.1, "mean_speed_1e5_m_s": 12.0, "states_per_eV_and_atom": 0.367}, "HSE06": {"rho_lambda_1e-16_ohm_m2": 4.62, "ballistic_conductance_1e15_S_m2": {"(001)": 1.48, "(110)": 1.65, "(111)": 1.69, "mean over all planes": 1.62}, "area_of_both_spins_per_A2": 66.2, "mean_speed_1e5_m_s": 13.1, "states_per_eV_and_atom": 0.337}}, "mean_rho_lambda": {"range_across_methods_as_percent_of_their_mean": 7.1, "over_copper's_in_the_same_functional": {"r²SCAN": 0.705, "PBEsol": 0.703, "RPBE": 0.683, "r²SCAN with spin–orbit coupling": 0.747, "LAK": 0.705, "TASK": 0.704, "HSE06": 0.702}}, "sheets_in_r²SCAN_at_0_K_with_at_least_1_percent_of_the_area": [{"copies": 1, "form": "open", "percent_of_the_area": 56.0, "mean_speed_1e5_m_s": 11.8}, {"copies": 1, "form": "closed, around electrons", "percent_of_the_area": 23.0, "mean_speed_1e5_m_s": 10.9}, {"copies": 1, "form": "closed, around electrons", "percent_of_the_area": 12.0, "mean_speed_1e5_m_s": 10.1}, {"copies": 6, "form": "closed, around electrons", "percent_of_the_area": 8.7, "mean_speed_1e5_m_s": 11.6}], "percent_of_the_projected_states_within_0.1_eV_of_the_Fermi_level_in_r²SCAN": {"Ta s": 2, "Ta d": 80, "N s": 1, "N p": 16}, "notes_on_the_results": {"doubts": ["In PBEsol and RPBE the program warned that its phonons hadn't converged with their meshes.", "Its lattice has imaginary harmonic phonons at 295 K in r²SCAN, PBEsol, RPBE and r²SCAN with spin–orbit coupling, of up to 39i meV. Whether the real crystal keeps this structure wasn't calculated."]}, "run_times": ["r²SCAN relaxation of the crystal, with a search for lower electronic states, in the DFT code (2 atoms): 27 s on 16 vCPUs (AMD EPYC).", "PBEsol relaxation of the crystal, with a search for lower electronic states, in the DFT code (2 atoms): 10 s on one H200.", "RPBE relaxation of the crystal, with a search for lower electronic states, in the DFT code (2 atoms): 16 s on one H200.", "r²SCAN Fermi surface, in the DFT code (2 atoms): 7 s on 16 vCPUs (AMD EPYC).", "PBEsol Fermi surface, in the DFT code (2 atoms): 5 s on 16 vCPUs (AMD EPYC).", "RPBE Fermi surface, in the DFT code (2 atoms): 5 s on 16 vCPUs (AMD EPYC).", "r²SCAN with spin–orbit coupling Fermi surface, in the DFT code (2 atoms): 7 s on 16 vCPUs (AMD EPYC).", "LAK Fermi surface, in the DFT code (2 atoms): 9 s on 16 vCPUs (AMD EPYC).", "TASK Fermi surface, in the DFT code (2 atoms): 6 s on 16 vCPUs (AMD EPYC).", "HSE06 Fermi surface, in the DFT code (2 atoms): 13 s on 16 vCPUs (AMD EPYC)."]}